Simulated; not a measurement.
{"material": "P-6m2 MoP(10-10) on P-3m1 CaCd₂As₂(0001)", "family": "metals on semiconductors and insulators", "design": {"substrate": "CaCd2As2", "film": "MoP", "fit": 1}, "method": "One abrupt interface between two stoichiometric slabs in vacuum, at 0 K, with the film strained to the substrate. Indices are on the axes of each space group's standard setting. Each crystal was relaxed beforehand in r²SCAN+rVV10 in VASP. The learned potential PET-MAD ranked its faces and endings, and with D3 chose the arrangement, and but for magnetic metals and some other magnets set the film's thinning and inner displacements and each slab's far face, which DFT holds as they are. r²SCAN+rVV10 in our DFT code (PAW, 480 eV, dipole correction) relaxed up to 6 Å on each side of the interface, and the same atoms of each slab alone, for up to three pairs of endings. The values are those of the pair with the highest work of separation less the cost of its two cuts, which is the potential's less what the bare slabs gain in DFT. Band edges are those of the unstrained bulk crystals in HSE06, plus any spin–orbit shift from r²SCAN in VASP, lined up by the atoms' potentials in each slab's middle, and followed to the interface along any field there.", "check_against_measurements": {"summary": "The barriers were compared with published measurements on 249 pairs, whatever face was measured and with a pair's two barriers related by its measured gap, and were 0.45 eV off for electrons and 0.53 for holes (root mean square), with the largest misses on wide gaps. Their differences between two substrates under one metal beat predicting none, though for electrons only narrowly without the gaps of over 5 eV, but those between two metals on one substrate didn't: they were 0.44 eV off against 0.38, though 70% of those measured at 0.2 eV or more had the right sign. The works were compared with those of 62 pairs, mostly from liquid drops on ceramics or glass and then raised by 28% (the median by which the solid metals' calculated surface energies exceed their liquids' measured surface tensions), and were 0.76 J/m² too high on average, most of all on nitrides, SiC and diamond, and their differences were worse than predicting none (1.04 against 0.54 J/m²). The dipole is unchecked. Where two metals' barriers were calculated to differ by 0.65 eV or more, the measured difference was typically a third of that, so a ranking of metals is the calculation's, and may not hold in real contacts. The 25 electron barriers that were calculated at 0.6 eV or less, with 1.5 eV or more for holes, were 0.5 eV too low on average. About a fifth of the library was added after this comparison: most of its magnets, ordered alloys and semimetals, every crystal of over 24 atoms, and those with Pr, Nd or a noble gas. Eleven electron barriers with those metals, seven of them Cr's, were then 0.77 eV off, or 0.43 without Cr on BN, which was 2.2 eV too low. Three more were stopped unfinished.", "properties": {"electron barrier": {"bar": "missed, with an error in a change of substrate of 0.63 eV, against a bar of 0.40 and 1.31 for predicting no change", "least_change_taken_as_resolved": "0.65 eV"}, "hole barrier": {"bar": "missed, with an error in a change of substrate of 0.80 eV, against a bar of 0.40 and 1.71 for predicting no change", "least_change_taken_as_resolved": "0.8 eV"}}, "failed": {"a barrier's change between two metals on one substrate": "an error of 0.44 eV, against a bar of 0.40 and 0.38 for predicting no change", "work of separation": "an error in a change of 1.04 J/m², against a bar of 0.45 and 0.54 for predicting no change"}}, "known_limit": "Against measurements of liquid metals on crystals with a gap, this method's works of separation did worse than predicting no change. They are those of ideal, clean faces, and can be many times the measured ones, above all on diamond, SiC and nitrides.", "warnings": ["Nothing tests how far the two crystals would react in time, or whether this interface could be grown. Other faces, endings or oxygen contents can give very different values."], "caution": "Some of these results are doubtful; see the notes after them.", "substrate": {"formula": "CaCd2As2", "space_group": "P-3m1", "lattice_lengths_A": [4.398, 4.398, 7.155], "face": "(0001)", "cells_in_the_ending": 1, "outer_planes_before_relaxing": "Cd, As at 0.9 Å, Ca at 2.6 Å", "on_the_relaxed_bare_face": "each element's outermost atom lies at a depth of 0.0 Å for Cd, 0.6 Å for As and 2.4 Å for Ca", "hse06_gap_eV": 0.91, "r2scan_rvv10_gap_without_spin_orbit_coupling_eV": 0.77, "spin_orbit_coupling_included": true, "bare_ionisation_energy_eV": 4.22, "bare_electron_affinity_eV": 3.32}, "film": {"formula": "MoP", "space_group": "P-6m2", "lattice_lengths_A": [3.229, 3.229, 3.18], "face": "(10-10)", "cells_in_the_ending": 1, "outer_planes_before_relaxing": "P, Mo at 0.9 Å, P at 2.8 Å", "on_the_relaxed_bare_face": "each element's outermost atom lies at a depth of 0.0 Å for P and 1.1 Å for Mo", "note": "The lattice lengths are the unstrained crystal's, and the bare levels the strained film's.", "bare_work_function_eV": 5.41}, "fit": "5 cells of MoP(10-10) on 3 of CaCd₂As₂(0001), with [1-213] along [11-20], in 50.2 Å² and 110 atoms; the film is strained by +1.0% and −3.1% in the plane and +0.6% along its normal", "values": {"electron_barrier_eV": 0.9, "hole_barrier_eV": 0.0, "work_of_separation_J_per_m2": 0.98, "shortest_distance_across_A": 2.44, "interface_dipole_eV": 1.19}, "standard_errors": {"electron_barrier_eV": 0.2, "hole_barrier_eV": 0.2, "interface_dipole_eV": 0.2}, "definitions": {"electron_barrier_eV": "The substrate's conduction edge less the Fermi level.", "hole_barrier_eV": "The Fermi level less the substrate's valence edge.", "work_of_separation_J_per_m2": "The energy to part the interface into two relaxed slabs, with the film still strained.", "shortest_distance_across_A": "The shortest distance between an atom of the substrate and one of the film.", "interface_dipole_eV": "How far joining raises the film's levels against the substrate's, from where a common vacuum level puts them.", "standard_errors": "Rough allowances for tied endings, a field in a slab, charge in r²SCAN's bands or a semimetal's gap on the k-mesh. They aren't statistical, and leave out the method's own error."}, "search": ["the learned potential PET-MAD, with D3's dispersion, relaxed 32 placings, and has a work of separation of 1.38 J/m² for this one", "CaCd₂As₂ ends, before relaxing and in one cell of its face, in Cd, As at 0.9 Å, Ca at 2.6 Å", "MoP ends, before relaxing and in one cell of its face, in P, Mo at 0.9 Å, P at 2.8 Å"], "other_endings": [], "bonding": "shortest distance across 2.44 Å (P–As, the film's atom first); contacts within 1.17 times their covalent radii and 0.7 Å of both atoms' shortest: P–As 2.0 per nm² at 2.44 Å, P–Cd 6.0 per nm² at 2.58–2.81 Å, Mo–Cd 2.0 per nm² at 3.21 Å", "structure": {"cell_A": [[4.398, 0.0, 0.0], [-2.199, 11.425, 0.0], [0.0, 0.0, 53.76]], "symbols": "Cd As Ca As Cd Cd As Ca As Cd Cd As Ca As Cd Cd As Ca As Cd Cd As Ca As Cd Cd As Ca As Cd Cd As Ca As Cd Cd As Ca As Cd Cd As Ca As Cd Cd As Ca As Cd Cd As Ca As Cd Cd As Ca As Cd Mo P Mo P Mo P Mo P Mo P Mo P Mo P Mo P Mo P Mo P Mo P Mo P Mo P Mo P Mo P Mo P Mo P Mo P Mo P Mo P Mo P Mo P Mo P Mo P Mo P", "substrate_atoms": 60, "positions_from_the_learned_potential_A": [[2.2, 1.27, 6.52], [-0.0, 2.54, 7.09], [0.0, 0.0, 8.89], [2.2, 1.27, 10.57], [0.0, 2.54, 11.49], [2.2, 1.27, 13.39], [0.0, 2.54, 14.33], [0.0, 0.0, 16.02], [2.2, 1.27, 17.7], [0.0, 2.54, 18.64], [2.2, 1.27, 20.55], [0.0, 2.54, 21.48], [0.0, 0.0, 23.17], [2.2, 1.27, 24.86], [0.0, 2.54, 25.8], [2.2, 1.27, 27.7], [-0.0, 2.5, 28.65], [2.2, 11.32, 30.5], [2.21, 1.09, 32.6], [0.01, 2.68, 32.7], [-0.0, 5.08, 6.52], [2.19, 6.35, 7.09], [2.2, 3.81, 8.89], [-0.0, 5.08, 10.57], [2.2, 6.35, 11.49], [0.0, 5.08, 13.39], [2.2, 6.35, 14.33], [2.2, 3.81, 16.02], [0.0, 5.08, 17.7], [2.2, 6.35, 18.64], [0.0, 5.08, 20.55], [2.2, 6.35, 21.48], [2.2, 3.81, 23.17], [0.0, 5.08, 24.86], [2.2, 6.35, 25.8], [0.0, 5.08, 27.7], [2.2, 6.35, 28.53], [2.2, 3.9, 30.21], [-0.0, 5.09, 31.69], [2.2, 6.25, 32.72], [2.2, 8.89, 6.52], [-0.0, 10.16, 7.09], [0.0, 7.62, 8.89], [2.2, 8.89, 10.57], [0.0, 10.16, 11.49], [2.2, 8.89, 13.39], [0.0, 10.16, 14.33], [0.0, 7.62, 16.02], [2.2, 8.89, 17.7], [0.0, 10.16, 18.64], [2.2, 8.89, 20.55], [0.0, 10.16, 21.48], [0.0, 7.62, 23.17], [2.2, 8.89, 24.86], [0.0, 10.16, 25.8], [2.2, 8.89, 27.7], [-0.0, 10.19, 28.63], [0.0, 7.61, 30.25], [2.2, 8.78, 31.83], [-0.0, 9.69, 33.08], [0.01, 1.05, 47.24], [0.01, 3.33, 46.5], [3.3, 2.19, 44.6], [3.3, 4.48, 43.65], [0.0, 1.05, 41.79], [0.0, 3.33, 40.84], [3.3, 2.19, 38.98], [3.3, 4.47, 38.06], [2.2, 3.34, 36.25], [-0.0, 3.34, 35.2], [0.01, 5.62, 47.24], [0.01, 7.9, 46.5], [-1.09, 6.76, 44.6], [-1.1, 9.05, 43.65], [0.0, 5.62, 41.79], [0.0, 7.9, 40.84], [-1.1, 6.76, 39.0], [-1.09, 9.06, 38.04], [2.2, 7.91, 36.29], [0.0, 7.9, 35.21], [2.21, 3.33, 47.24], [2.21, 5.62, 46.5], [1.1, 4.48, 44.6], [1.1, 6.76, 43.65], [2.2, 3.33, 41.79], [2.2, 5.62, 40.84], [1.1, 4.47, 38.99], [1.1, 6.77, 38.07], [0.0, 5.63, 36.28], [2.2, 5.62, 35.21], [0.01, 10.19, 47.24], [2.21, 1.05, 46.5], [-1.09, 11.33, 44.6], [1.1, 2.19, 43.65], [0.0, 10.19, 41.79], [2.2, 1.05, 40.84], [-1.1, 11.33, 38.98], [1.1, 2.18, 38.03], [0.0, 1.03, 36.21], [2.2, 1.08, 35.08], [2.21, 7.9, 47.24], [2.21, 10.19, 46.5], [1.1, 9.05, 44.6], [1.1, 11.33, 43.65], [2.2, 7.9, 41.79], [2.2, 10.19, 40.84], [1.11, 9.05, 38.99], [1.1, 11.33, 38.02], [0.0, 10.19, 36.21], [2.2, 10.19, 35.18]], "relaxed_positions_A": [[2.2, 1.27, 6.52], [-0.0, 2.54, 7.09], [0.0, 0.0, 8.89], [2.2, 1.27, 10.57], [0.0, 2.54, 11.49], [2.2, 1.27, 13.39], [0.0, 2.54, 14.33], [0.0, 0.0, 16.02], [2.2, 1.27, 17.7], [0.0, 2.54, 18.64], [2.2, 1.27, 20.55], [0.0, 2.54, 21.48], [0.0, 0.0, 23.17], [2.2, 1.27, 24.86], [0.0, 2.54, 25.8], [2.2, 1.27, 27.7], [0.0, 2.49, 28.67], [2.2, 11.31, 30.47], [2.2, 1.11, 32.67], [0.0, 2.7, 32.71], [-0.0, 5.08, 6.52], [2.19, 6.35, 7.09], [2.2, 3.81, 8.89], [-0.0, 5.08, 10.57], [2.2, 6.35, 11.49], [0.0, 5.08, 13.39], [2.2, 6.35, 14.33], [2.2, 3.81, 16.02], [0.0, 5.08, 17.7], [2.2, 6.35, 18.64], [0.0, 5.08, 20.55], [2.2, 6.35, 21.48], [2.2, 3.81, 23.17], [0.0, 5.08, 24.86], [2.2, 6.35, 25.8], [0.0, 5.08, 27.7], [2.2, 6.35, 28.55], [2.2, 3.89, 30.2], [-0.0, 5.1, 31.72], [2.2, 6.24, 32.73], [2.2, 8.89, 6.52], [-0.0, 10.16, 7.09], [0.0, 7.62, 8.89], [2.2, 8.89, 10.57], [0.0, 10.16, 11.49], [2.2, 8.89, 13.39], [0.0, 10.16, 14.33], [0.0, 7.62, 16.02], [2.2, 8.89, 17.7], [0.0, 10.16, 18.64], [2.2, 8.89, 20.55], [0.0, 10.16, 21.48], [0.0, 7.62, 23.17], [2.2, 8.89, 24.86], [0.0, 10.16, 25.8], [2.2, 8.89, 27.7], [0.0, 10.18, 28.64], [-0.0, 7.62, 30.23], [2.2, 8.78, 31.88], [0.0, 9.71, 33.08], [0.0, 1.06, 47.32], [0.0, 3.34, 46.58], [3.3, 2.2, 44.68], [3.3, 4.49, 43.73], [-0.0, 1.06, 41.87], [-0.0, 3.34, 40.92], [3.29, 2.2, 39.06], [3.3, 4.48, 38.12], [2.2, 3.34, 36.29], [0.0, 3.34, 35.21], [0.0, 5.63, 47.32], [0.0, 7.91, 46.58], [-1.1, 6.77, 44.68], [-1.1, 9.06, 43.73], [-0.0, 5.63, 41.87], [-0.0, 7.92, 40.92], [-1.1, 6.77, 39.07], [-1.1, 9.07, 38.11], [2.2, 7.92, 36.31], [-0.0, 7.9, 35.24], [2.2, 3.34, 47.32], [2.2, 5.63, 46.58], [1.1, 4.49, 44.68], [1.1, 6.77, 43.73], [2.2, 3.35, 41.87], [2.2, 5.63, 40.92], [1.1, 4.49, 39.06], [1.1, 6.78, 38.12], [0.0, 5.63, 36.31], [2.2, 5.62, 35.24], [0.0, 10.2, 47.32], [2.2, 1.06, 46.58], [-1.1, 11.34, 44.68], [1.1, 2.2, 43.73], [-0.0, 10.2, 41.87], [2.2, 1.06, 40.92], [-1.1, 11.34, 39.06], [1.09, 2.19, 38.1], [0.0, 1.05, 36.27], [2.21, 1.1, 35.11], [2.2, 7.91, 47.32], [2.2, 10.2, 46.58], [1.1, 9.06, 44.68], [1.1, 11.34, 43.73], [2.2, 7.92, 41.87], [2.2, 10.2, 40.92], [1.1, 9.06, 39.06], [1.1, 11.35, 38.09], [-0.01, 10.2, 36.25], [2.19, 10.2, 35.2]], "largest_force_eV_per_A": 0.033}, "notes_on_the_results": {"warnings": ["The Fermi level has reached r²SCAN's own valence band, whose carriers hold it back, so the barriers are less sure. The edges are read just behind the relaxed atoms."]}, "run_times": ["structure search with the learned potential PET-MAD and D3 (110 atoms): 143 s on 16 vCPUs (AMD EPYC).", "r²SCAN+rVV10 potentials and edges of a bulk crystal in our DFT code (5 atoms): 4 s on 16 vCPUs (AMD EPYC).", "HSE06 band edges of a bulk crystal in our DFT code (5 atoms): 9 s on 16 vCPUs (AMD EPYC).", "r²SCAN+rVV10 relaxation of a slab in our DFT code, 3 runs (50 to 110 atoms): 47 to 648 s each on 16 vCPUs (Intel Xeon).", "r²SCAN+rVV10 single point of a slab in our DFT code, 3 runs (50 to 110 atoms): 53 to 576 s each on 16 vCPUs (Intel Xeon)."]}